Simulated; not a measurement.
{"formula": "ThHBr2", "space_group": "R3m", "property": "effective masses", "method": {"name": "r²SCAN+rVV10 without spin–orbit coupling or phonons, as the bare bands' conductivity masses, averaged over each edge's carriers at 300 K", "program": "The DFT code and BoltzTraP2 26.3.1", "known_error": "Our tests don't cover masses that fail their checks, or that are from a gap under 0.1 eV."}, "notes": ["Carrier masses, by BoltzTraP2 on the DFT code's bands in r²SCAN+rVV10 without spin–orbit coupling, whose gap is 0.08 eV. They are averaged over the carriers in all of a band edge's valleys at 300 K, with one relaxation time. The figures in these notes are only a guide, and aren't given as values.", "Values are capped at 50 mₑ. A heavier mass is only rough, and the interpolation's noise can make it far too light.", "In reality an actinide's 5f bands are much changed by spin–orbit coupling and by correlation, which are left out, so the figures for any edge that is made of them are only a rough guide.", "The remaining notes are on the crystal's structure and ground state.", "r²SCAN+rVV10 can choose the wrong magnetic order, or give one to a crystal that really has none."], "caution": "Some of these results are doubtful; see the notes after them.", "structure": {"cell": {"a": 3.89, "c": 22.243}, "sites": [["Th", "3a", 0, 0, 0], ["H", "3a", 0, 0, 0.3334], ["Br", "3a", 0, 0, 0.5705], ["Br", "3a", 0, 0, 0.7628]], "relaxed_in": "r²SCAN+rVV10", "starting_structure": "a guess, made by putting other elements into a known structure and scaling its cell"}, "values": {"electron_mass_mₑ": null, "hole_mass_mₑ": null}, "ground_state": {"method": "r²SCAN+rVV10", "program": "dft", "energy_above_hull_meV_per_atom": 67, "magnetic_order": "antiferromagnetic"}, "notes_on_the_results": {"notes": ["Electrons: 1.56 mₑ in the ab plane and 660 along c, with a harmonic mean of 2.33. Their density-of-states mass, with all bands and valleys, is 5.99 mₑ. Two bands of one spin meet at the edge, to within 5 meV.", "Holes: 0.31 mₑ in the ab plane and over 290 along c, with a harmonic mean of 0.47. Their density-of-states mass, with all bands and valleys, is 1.20 mₑ. At the edge's own wavevector, the next band of its spin lies 4.98 eV lower. Among the states within 0.1 eV of the edge, that vertical distance falls to about 4.79 eV.", "The magnetic cell is twice as large as the crystal's primitive cell. That folds the bands, so the next band can be the same one, brought from another wavevector.", "With a gap under 0.1 eV the masses are unsure, since a slight error in the levels could close it, or change a light mass greatly.", "The remaining notes are on the crystal's structure and ground state.", "The crystal's relaxation began in space group Cm with 4 atoms in the primitive cell, and ended within 0.03 Å of the higher symmetry of space group R3m.", "In r²SCAN+rVV10, a gap as narrow as this crystal's is often half the real one, or less."]}, "run_times": {"this_property": ["r²SCAN+rVV10 single point with band energies, 6 runs (8 atoms, 1,156 k-points, spin-polarised): from 38 s (bands at 1 k-point) to 84 s (bands at 320 k-points) on 16 vCPUs (Intel Xeon), summing to 5.4 min.", "BoltzTraP2, band interpolation and Boltzmann transport (8 atoms, 8 bands, 606 irreducible k-points): 9 s on 4 vCPUs (AMD EPYC).", "Together these used 88 vCPU-minutes."]}}